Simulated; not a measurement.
{"material": "Pm-3m ErMg(110) on R-3m GeSb₂Te₄(0001)", "family": "metals on semiconductors and insulators", "design": {"substrate": "GeSb2Te4", "film": "ErMg", "fit": 1}, "method": "One abrupt interface between two stoichiometric slabs in vacuum, at 0 K, with the film strained to the substrate. Indices are on the axes of each space group's standard setting. Each crystal was relaxed beforehand in r²SCAN+rVV10 in VASP. The learned potential PET-MAD ranked its faces and endings, and with D3 chose the arrangement, and but for magnetic metals and some other magnets set the film's thinning and inner displacements and each slab's far face, which DFT holds as they are. r²SCAN+rVV10 in our DFT code (PAW, 480 eV, dipole correction) relaxed up to 6 Å on each side of the interface, and the same atoms of each slab alone, for up to three pairs of endings. The values are those of the pair with the highest work of separation less the cost of its two cuts, which is the potential's less what the bare slabs gain in DFT. Band edges are those of the unstrained bulk crystals in HSE06, plus any spin–orbit shift, lined up by the atoms' potentials in each slab's middle, and followed to the interface along any field there. The spin–orbit shifts of GeSb₂Te₄ are HSE06's own, on that build. They're how far the whole zone's edges move, against the mean potential, when the coupling is turned on.", "check_against_measurements": {"summary": "The barriers were compared with published measurements on 249 pairs, whatever face was measured and with a pair's two barriers related by its measured gap, and were 0.45 eV off for electrons and 0.53 for holes (root mean square), with the largest misses on wide gaps. Their differences between two substrates under one metal beat predicting none, though for electrons only narrowly without the gaps of over 5 eV, but those between two metals on one substrate didn't: they were 0.44 eV off against 0.38, though 70% of those measured at 0.2 eV or more had the right sign. The works were compared with those of 62 pairs, mostly from liquid drops on ceramics or glass and then raised by 28% (the median by which the solid metals' calculated surface energies exceed their liquids' measured surface tensions), and were 0.76 J/m² too high on average, most of all on nitrides, SiC and diamond, and their differences were worse than predicting none (1.04 against 0.54 J/m²). The dipole is unchecked. Where two metals' barriers were calculated to differ by 0.65 eV or more, the measured difference was typically a third of that, so a ranking of metals is the calculation's, and may not hold in real contacts. The 25 electron barriers that were calculated at 0.6 eV or less, with 1.5 eV or more for holes, were 0.5 eV too low on average. About a fifth of the library was added after this comparison: most of its magnets, ordered alloys and semimetals, every crystal of over 24 atoms, and those with Pr, Nd or a noble gas. Eleven electron barriers with those metals, seven of them Cr's, were then 0.77 eV off, or 0.43 without Cr on BN, which was 2.2 eV too low. Three more were stopped unfinished.", "properties": {"electron barrier": {"bar": "missed, with an error in a change of substrate of 0.63 eV, against a bar of 0.40 and 1.31 for predicting no change", "least_change_taken_as_resolved": "0.65 eV"}, "hole barrier": {"bar": "missed, with an error in a change of substrate of 0.80 eV, against a bar of 0.40 and 1.71 for predicting no change", "least_change_taken_as_resolved": "0.8 eV"}}, "failed": {"a barrier's change between two metals on one substrate": "an error of 0.44 eV, against a bar of 0.40 and 0.38 for predicting no change", "work of separation": "an error in a change of 1.04 J/m², against a bar of 0.45 and 0.54 for predicting no change"}}, "known_limit": "Against measurements of liquid metals on crystals with a gap, this method's works of separation did worse than predicting no change. They are those of ideal, clean faces, and can be many times the measured ones, above all on diamond, SiC and nitrides. Where our DFT code holds a lanthanide's 4f shell in the core, it uses pslibrary's PAW files with an added f projector. That projector was set by agreement with VASP, so a repeat in VASP isn't wholly independent. Our DFT code often warns that a k-mesh, which is shifted off Γ, lacks the crystal's symmetry. For 107 bulk crystals with that warning, the HSE06 gaps were within 0.1 eV of VASP's. Its effect on the slabs is untested.", "warnings": ["The 4f electrons of Er are held in the core, as for a trivalent atom, by pslibrary's PAW files with an added f projector that was set by agreement with VASP.", "GeSb₂Te₄ is a small ordered cell, which stands for a crystal whose mixed atoms are usually disordered. Its gap and band edges may differ from a random one's by a few tenths of an eV.", "Nothing tests how far the two crystals would react in time, or whether this interface could be grown. Other faces, endings or oxygen contents can give very different values."], "caution": "Some of these results are doubtful; see the notes after them.", "substrate": {"formula": "GeSb2Te4", "space_group": "R-3m", "lattice_lengths_A": [4.26, 4.26, 41.25], "face": "(0001)", "cells_in_the_ending": 1, "outer_planes_before_relaxing": "Te, Sb at 1.7 Å", "on_the_relaxed_bare_face": "each element's outermost atom lies at a depth of 0.0 Å for Te, 1.7 Å for Sb and 5.4 Å for Ge", "hse06_gap_eV": 0.12, "r2scan_rvv10_gap_without_spin_orbit_coupling_eV": 0.31, "spin_orbit_coupling_included": true, "bare_ionisation_energy_eV": 4.57, "bare_electron_affinity_eV": 4.44}, "film": {"formula": "ErMg", "space_group": "Pm-3m", "lattice_lengths_A": [3.749, 3.749, 3.749], "face": "(110)", "cells_in_the_ending": 1, "outer_planes_before_relaxing": "ErMg, ErMg at 2.7 Å", "on_the_relaxed_bare_face": "each element's outermost atom lies at a depth of 0.0 Å for Mg and 0.3 Å for Er", "note": "The lattice lengths are the unstrained crystal's, and the bare levels the strained film's.", "bare_work_function_eV": 3.83}, "fit": "4 cells of ErMg(110) on 5 of GeSb₂Te₄(0001), with [001] along [10-10], in 78.6 Å² and 110 atoms; the film is strained by +0.4% and −1.6% in the plane and +0.8% along its normal", "values": {"electron_barrier_eV": null, "hole_barrier_eV": null, "work_of_separation_J_per_m2": 1.71, "shortest_distance_across_A": 2.67, "interface_dipole_eV": null}, "standard_errors": {"electron_barrier_eV": null, "hole_barrier_eV": null, "interface_dipole_eV": null}, "definitions": {"electron_barrier_eV": "The substrate's conduction edge less the Fermi level.", "hole_barrier_eV": "The Fermi level less the substrate's valence edge.", "work_of_separation_J_per_m2": "The energy to part the interface into two relaxed slabs, with the film still strained.", "shortest_distance_across_A": "The shortest distance between an atom of the substrate and one of the film.", "interface_dipole_eV": "How far joining raises the film's levels against the substrate's, from where a common vacuum level puts them.", "standard_errors": "Rough allowances for tied endings, a field in a slab, charge in r²SCAN's bands or a semimetal's gap on the k-mesh. They aren't statistical, and leave out the method's own error."}, "search": ["the learned potential PET-MAD, with D3's dispersion, relaxed 32 placings, and has a work of separation of 1.75 J/m² for this one", "GeSb₂Te₄ ends, before relaxing and in one cell of its face, in Te, Sb at 1.7 Å", "ErMg ends, before relaxing and in one cell of its face, in ErMg, ErMg at 2.7 Å", "the potential has no spin, and was given Y in place of Er"], "other_endings": [], "bonding": "shortest distance across 2.67 Å (Mg–Te, the film's atom first); contacts within 1.17 times their covalent radii and 0.7 Å of both atoms' shortest: Mg–Te 5.1 per nm² at 2.67–2.84 Å, Er–Te 12.7 per nm² at 2.90–3.17 Å, Mg–Sb 1.3 per nm² at 3.25 Å", "structure": {"cell_A": [[0.0, 7.378, 0.0], [-10.65, -3.689, 0.0], [0.0, 0.0, 51.2]], "symbols": "Te Sb Te Ge Te Sb Te Te Sb Te Ge Te Sb Te Te Sb Te Ge Te Sb Te Te Sb Te Ge Te Sb Te Te Sb Te Ge Te Sb Te Te Sb Te Ge Te Sb Te Te Sb Te Ge Te Sb Te Te Sb Te Ge Te Sb Te Te Sb Te Ge Te Sb Te Te Sb Te Ge Te Sb Te Er Mg Er Mg Er Mg Er Mg Er Mg Er Mg Er Mg Er Mg Er Mg Er Mg Er Mg Er Mg Er Mg Er Mg Er Mg Er Mg Er Mg Er Mg Er Mg Er Mg", "substrate_atoms": 70, "positions_from_the_learned_potential_A": [[-8.52, 2.46, 6.62], [-6.38, 1.23, 8.32], [-8.52, 0.0, 10.33], [-8.52, 2.46, 11.98], [-6.39, 1.23, 13.67], [-6.39, 3.69, 15.68], [-8.52, 2.46, 17.38], [-6.39, 1.23, 20.34], [-8.52, 0.0, 22.04], [-8.52, 2.46, 24.04], [-6.39, 1.23, 25.73], [-6.35, 3.68, 27.45], [-8.51, 3.97, 30.81], [-6.32, 1.41, 30.99], [-4.26, 2.46, 6.62], [-2.12, 1.23, 8.32], [-4.26, 0.0, 10.33], [-4.26, 2.46, 11.98], [-2.13, 1.23, 13.67], [-2.13, 3.69, 15.68], [-4.26, 2.46, 17.38], [-2.13, 1.23, 20.34], [-4.26, 0.0, 22.04], [-4.26, 2.46, 24.04], [-2.13, 1.23, 25.73], [-2.09, 3.79, 27.4], [-4.31, 2.39, 29.22], [-2.05, 1.42, 31.38], [-6.39, -1.23, 6.62], [-4.25, 4.92, 8.32], [-6.39, 3.69, 10.33], [-6.39, -1.23, 11.98], [-4.26, 4.92, 13.67], [-4.26, -0.0, 15.68], [-6.39, -1.23, 17.38], [-4.26, 4.92, 20.34], [-6.39, 3.69, 22.04], [-6.39, -1.23, 24.04], [-4.26, 4.92, 25.73], [-4.31, 0.1, 27.4], [-6.64, -1.54, 29.4], [-4.33, 5.11, 31.37], [-10.65, -1.23, 6.62], [-8.51, -2.46, 8.32], [-10.65, -3.69, 10.33], [-10.65, -1.23, 11.98], [-8.52, -2.46, 13.67], [-8.52, -0.0, 15.68], [-10.65, -1.23, 17.38], [-8.52, -2.46, 20.34], [-10.65, -3.69, 22.04], [-10.65, -1.23, 24.04], [-8.52, -2.46, 25.73], [-8.52, -0.08, 27.45], [-10.39, -1.55, 29.39], [-8.51, -0.65, 32.57], [-2.13, 6.15, 6.62], [-10.64, 1.23, 8.32], [-2.13, 3.69, 10.33], [-2.13, 6.15, 11.98], [-0.0, 4.92, 13.67], [-0.0, 7.38, 15.68], [-2.13, 6.15, 17.38], [-0.0, 4.92, 20.34], [-2.13, 3.69, 22.04], [-2.13, 6.15, 24.04], [-0.0, 4.92, 25.73], [-0.05, -0.01, 27.44], [-2.09, 6.08, 29.22], [-0.07, 5.09, 30.97], [-5.83, -0.53, 44.41], [-3.17, 5.0, 44.58], [-3.16, -0.53, 41.87], [-5.82, 5.0, 41.77], [-5.83, -0.53, 39.11], [-3.17, 5.0, 39.11], [-3.21, -0.53, 36.52], [-5.83, 4.95, 36.18], [-5.74, -0.48, 33.48], [-3.18, 5.06, 34.03], [-0.5, 6.85, 44.41], [-8.49, 1.32, 44.58], [-8.49, 3.16, 41.87], [-0.5, 5.0, 41.77], [-0.5, 6.85, 39.11], [-8.49, 1.31, 39.11], [-8.49, 3.14, 36.64], [-0.47, 5.08, 36.2], [-0.65, 6.88, 33.32], [-8.49, 1.67, 34.02], [-5.83, 3.16, 44.41], [-3.17, 1.32, 44.58], [-3.16, 3.16, 41.87], [-5.82, 1.31, 41.77], [-5.83, 3.16, 39.11], [-3.17, 1.31, 39.11], [-3.13, 3.17, 36.5], [-5.85, 1.37, 36.21], [-5.65, 3.18, 33.35], [-3.15, 1.31, 34.04], [-0.5, 3.16, 44.41], [-8.49, -2.37, 44.58], [-8.49, -0.53, 41.87], [-0.5, 1.31, 41.77], [-0.5, 3.16, 39.11], [-8.49, -2.38, 39.11], [-8.5, -0.55, 36.35], [-0.5, 1.25, 36.18], [-0.63, 3.22, 33.48], [-8.48, -2.86, 34.0]], "relaxed_positions_A": [[-8.52, 2.46, 6.62], [-6.38, 1.23, 8.32], [-8.52, 0.0, 10.33], [-8.52, 2.46, 11.98], [-6.39, 1.23, 13.67], [-6.39, 3.69, 15.68], [-8.52, 2.46, 17.38], [-6.39, 1.23, 20.34], [-8.52, 0.0, 22.04], [-8.52, 2.46, 24.04], [-6.39, 1.23, 25.73], [-6.34, 3.67, 27.41], [-8.53, 3.29, 30.73], [-5.71, 1.38, 31.43], [-4.26, 2.46, 6.62], [-2.12, 1.23, 8.32], [-4.26, 0.0, 10.33], [-4.26, 2.46, 11.98], [-2.13, 1.23, 13.67], [-2.13, 3.69, 15.68], [-4.26, 2.46, 17.38], [-2.13, 1.23, 20.34], [-4.26, 0.0, 22.04], [-4.26, 2.46, 24.04], [-2.13, 1.23, 25.73], [-2.07, 3.81, 27.45], [-4.16, 2.44, 29.23], [-1.8, 1.34, 31.31], [-6.39, -1.23, 6.62], [-4.25, 4.92, 8.32], [-6.39, 3.69, 10.33], [-6.39, -1.23, 11.98], [-4.26, 4.92, 13.67], [-4.26, 0.0, 15.68], [-6.39, -1.23, 17.38], [-4.26, 4.92, 20.34], [-6.39, 3.69, 22.04], [-6.39, -1.23, 24.04], [-4.26, 4.92, 25.73], [-4.33, 0.12, 27.45], [-6.91, -1.92, 29.59], [-4.59, 5.03, 31.32], [-10.65, -1.23, 6.62], [-8.51, -2.46, 8.32], [-10.65, -3.69, 10.33], [-10.65, -1.23, 11.98], [-8.52, -2.46, 13.67], [-8.52, 0.0, 15.68], [-10.65, -1.23, 17.38], [-8.52, -2.46, 20.34], [-10.65, -3.69, 22.04], [-10.65, -1.23, 24.04], [-8.52, -2.46, 25.73], [-8.52, 0.01, 27.28], [-10.13, -1.89, 29.58], [-8.52, -0.61, 32.15], [-2.13, 6.15, 6.62], [-10.64, 1.23, 8.32], [-2.13, 3.69, 10.33], [-2.13, 6.15, 11.98], [0.0, 4.92, 13.67], [0.0, 7.38, 15.68], [-2.13, 6.15, 17.38], [0.0, 4.92, 20.34], [-2.13, 3.69, 22.04], [-2.13, 6.15, 24.04], [0.0, 4.92, 25.73], [-0.06, -0.02, 27.41], [-2.24, 6.14, 29.24], [-0.69, 5.06, 31.43], [-5.84, -0.56, 44.25], [-3.17, 4.98, 44.42], [-3.17, -0.56, 41.7], [-5.83, 4.98, 41.61], [-5.84, -0.56, 38.95], [-3.18, 4.98, 38.95], [-3.2, -0.56, 36.28], [-5.85, 4.98, 36.3], [-5.81, -0.63, 33.59], [-3.05, 5.0, 33.71], [-0.51, 6.82, 44.25], [-8.5, 1.29, 44.42], [-8.5, 3.13, 41.7], [-0.51, 4.98, 41.61], [-0.51, 6.82, 38.95], [-8.5, 1.29, 38.95], [-8.5, 3.13, 36.4], [-0.51, 4.99, 36.23], [-0.67, 6.92, 33.67], [-8.49, 1.63, 33.7], [-5.84, 3.13, 44.25], [-3.17, 1.29, 44.42], [-3.17, 3.13, 41.7], [-5.83, 1.29, 41.61], [-5.84, 3.13, 38.95], [-3.18, 1.29, 38.95], [-3.16, 3.13, 36.28], [-5.85, 1.29, 36.24], [-5.65, 3.23, 33.68], [-3.29, 1.28, 33.72], [-0.51, 3.13, 44.25], [-8.5, -2.4, 44.42], [-8.5, -0.56, 41.7], [-0.51, 1.29, 41.61], [-0.51, 3.13, 38.95], [-8.5, -2.4, 38.95], [-8.51, -0.56, 36.22], [-0.51, 1.29, 36.3], [-0.55, 3.06, 33.6], [-8.49, -2.78, 33.71]], "largest_force_eV_per_A": 0.041}, "notes_on_the_results": {"warnings": ["Spin–orbit coupling may close or invert GeSb₂Te₄'s gap, so its edges may be out by a few tenths of an eV.", "The joined cell has rearranged, moving an atom of Te in GeSb₂Te₄ by 2.1 Å, and another search could end elsewhere.", "The crystals have begun to react or mix, and the values include that. These atoms have lost at least half of their shortest bonds to their own crystal, and are bonded to the other: 1 Sb of GeSb₂Te₄ (from Te to Mg).", "The comparison with measurements had no search of the whole zone, and took every spin–orbit shift from r²SCAN, so it doesn't test how the edges of GeSb₂Te₄ are found here."], "why_null": "Values of electron_barrier_eV, hole_barrier_eV and interface_dipole_eV that aren't known to be sound are left out."}, "run_times": ["structure search with the learned potential PET-MAD and D3 (110 atoms): 143 s on 16 vCPUs (AMD EPYC).", "r²SCAN+rVV10 potentials and edges of a bulk crystal in our DFT code (7 atoms): 18 s on 16 vCPUs (Intel Xeon).", "HSE06 band edges of a bulk crystal in our DFT code (7 atoms): 31 s on 16 vCPUs (AMD EPYC).", "r²SCAN+rVV10 relaxation of a slab in our DFT code, 3 runs (40 to 110 atoms): 31 to 422 s each on 16 vCPUs (AMD EPYC).", "r²SCAN+rVV10 single point of a slab in our DFT code, 3 runs (40 to 110 atoms): 41 to 413 s each on 16 vCPUs (AMD EPYC).", "HSE06 band edges of GeSb₂Te₄, at listed points and over the zone, in our DFT code (7 atoms): 35 s on 16 vCPUs (Intel Xeon).", "HSE06 band edges of GeSb₂Te₄ over the zone, without and with spin–orbit coupling, each started from r²SCAN, in our DFT code (7 atoms): 131 s on 16 vCPUs (Intel Xeon)."]}